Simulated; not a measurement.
{"material": "Fm-3m YP(100) on Imma SiB₃(010)", "family": "metals on semiconductors and insulators", "design": {"substrate": "SiB3", "film": "YP", "fit": 1}, "method": "One abrupt interface between two stoichiometric slabs in vacuum, at 0 K, with the film strained to the substrate. Indices are on the axes of each space group's standard setting. Each crystal was relaxed beforehand in r²SCAN+rVV10 in VASP. The learned potential PET-MAD ranked its faces and endings, and with D3 chose the arrangement, and but for magnetic metals and some other magnets set the film's thinning and inner displacements and each slab's far face, which DFT holds as they are. r²SCAN+rVV10 in our DFT code (PAW, 480 eV, dipole correction) relaxed up to 6 Å on each side of the interface, and the same atoms of each slab alone, for up to three pairs of endings. The values are those of the pair with the highest work of separation less the cost of its two cuts, which is the potential's less what the bare slabs gain in DFT. Band edges are those of the unstrained bulk crystals in HSE06, plus any spin–orbit shift from r²SCAN in VASP, lined up by the atoms' potentials in each slab's middle, and followed to the interface along any field there.", "check_against_measurements": {"summary": "The barriers were compared with published measurements on 249 pairs, whatever face was measured and with a pair's two barriers related by its measured gap, and were 0.45 eV off for electrons and 0.53 for holes (root mean square), with the largest misses on wide gaps. Their differences between two substrates under one metal beat predicting none, though for electrons only narrowly without the gaps of over 5 eV, but those between two metals on one substrate didn't: they were 0.44 eV off against 0.38, though 70% of those measured at 0.2 eV or more had the right sign. The works were compared with those of 62 pairs, mostly from liquid drops on ceramics or glass and then raised by 28% (the median by which the solid metals' calculated surface energies exceed their liquids' measured surface tensions), and were 0.76 J/m² too high on average, most of all on nitrides, SiC and diamond, and their differences were worse than predicting none (1.04 against 0.54 J/m²). The dipole is unchecked. Where two metals' barriers were calculated to differ by 0.65 eV or more, the measured difference was typically a third of that, so a ranking of metals is the calculation's, and may not hold in real contacts. The 25 electron barriers that were calculated at 0.6 eV or less, with 1.5 eV or more for holes, were 0.5 eV too low on average. About a fifth of the library was added after this comparison: most of its magnets, ordered alloys and semimetals, every crystal of over 24 atoms, and those with Pr, Nd or a noble gas. Eleven electron barriers with those metals, seven of them Cr's, were then 0.77 eV off, or 0.43 without Cr on BN, which was 2.2 eV too low. Three more were stopped unfinished.", "properties": {"electron barrier": {"bar": "missed, with an error in a change of substrate of 0.63 eV, against a bar of 0.40 and 1.31 for predicting no change", "least_change_taken_as_resolved": "0.65 eV"}, "hole barrier": {"bar": "missed, with an error in a change of substrate of 0.80 eV, against a bar of 0.40 and 1.71 for predicting no change", "least_change_taken_as_resolved": "0.8 eV"}}, "failed": {"a barrier's change between two metals on one substrate": "an error of 0.44 eV, against a bar of 0.40 and 0.38 for predicting no change", "work of separation": "an error in a change of 1.04 J/m², against a bar of 0.45 and 0.54 for predicting no change"}}, "known_limit": "Against measurements of liquid metals on crystals with a gap, this method's works of separation did worse than predicting no change. They are those of ideal, clean faces, and can be many times the measured ones, above all on diamond, SiC and nitrides. Our DFT code often warns that a k-mesh, which is shifted off Γ, lacks the crystal's symmetry. For 107 bulk crystals with that warning, the HSE06 gaps were within 0.1 eV of VASP's. Its effect on the slabs is untested.", "warnings": ["Only those faces of SiB₃ that have small cells were tried, so it may have one of lower energy.", "Nothing tests how far the two crystals would react in time, or whether this interface could be grown. Other faces, endings or oxygen contents can give very different values."], "caution": "Some of these results are doubtful; see the notes after them.", "substrate": {"formula": "SiB3", "space_group": "Imma", "lattice_lengths_A": [8.352, 12.542, 6.2], "face": "(010)", "cells_in_the_ending": 1, "outer_planes_before_relaxing": "Si₂, Si₂ at 1.2 Å, B₄ at 1.7 Å, B₄ at 2.2 Å (the cut goes through a plane of Si₄, and leaves it partly filled, with Si₂)", "on_the_relaxed_bare_face": "each element's outermost atom lies at a depth of 0.0 Å for Si and 1.2 Å for B", "hse06_gap_eV": 2.19, "r2scan_rvv10_gap_without_spin_orbit_coupling_eV": 1.53, "spin_orbit_coupling_included": false, "bare_ionisation_energy_eV": 5.92, "bare_electron_affinity_eV": 3.73}, "film": {"formula": "YP", "space_group": "Fm-3m", "lattice_lengths_A": [5.67, 5.67, 5.67], "face": "(100)", "cells_in_the_ending": 1, "outer_planes_before_relaxing": "YP, YP at 2.8 Å", "on_the_relaxed_bare_face": "each element's outermost atom lies at a depth of 0.0 Å for P and 0.1 Å for Y", "note": "The lattice lengths are the unstrained crystal's, and the bare levels the strained film's.", "bare_work_function_eV": 4.11}, "fit": "6 cells of YP(100) on 2 of SiB₃(010), with [011] along [100], in 103.6 Å² and 316 atoms; the film is strained by +4.2% and +3.1% in the plane and −0.8% along its normal", "values": {"electron_barrier_eV": 0.62, "hole_barrier_eV": 1.57, "work_of_separation_J_per_m2": 1.51, "shortest_distance_across_A": 2.18, "interface_dipole_eV": -0.24}, "standard_errors": {"electron_barrier_eV": 0.09, "hole_barrier_eV": 0.09, "interface_dipole_eV": 0.09}, "definitions": {"electron_barrier_eV": "The substrate's conduction edge less the Fermi level.", "hole_barrier_eV": "The Fermi level less the substrate's valence edge.", "work_of_separation_J_per_m2": "The energy to part the interface into two relaxed slabs, with the film still strained.", "shortest_distance_across_A": "The shortest distance between an atom of the substrate and one of the film.", "interface_dipole_eV": "How far joining raises the film's levels against the substrate's, from where a common vacuum level puts them.", "standard_errors": "Rough allowances for tied endings, a field in a slab, charge in r²SCAN's bands or a semimetal's gap on the k-mesh. They aren't statistical, and leave out the method's own error."}, "search": ["the learned potential PET-MAD, with D3's dispersion, relaxed 32 placings, and has a work of separation of 1.50 J/m² for this one", "SiB₃ ends, before relaxing and in one cell of its face, in Si₂, Si₂ at 1.2 Å, B₄ at 1.7 Å, B₄ at 2.2 Å (the cut goes through a plane of Si₄, and leaves it partly filled, with Si₂)", "YP ends, before relaxing and in one cell of its face, in YP, YP at 2.8 Å"], "other_endings": [], "bonding": "shortest distance across 2.18 Å (P–B, the film's atom first); contacts within 1.17 times their covalent radii and 0.7 Å of both atoms' shortest: P–B 1.0 per nm² at 2.18 Å, P–Si 4.8 per nm² at 2.19–2.36 Å, Y–Si 3.9 per nm² at 2.87–3.29 Å", "structure": {"cell_A": [[0.0, 8.352, 0.0], [-12.399, 0.0, 0.0], [0.0, 0.0, 51.2]], "symbols": "Si Si Si Si B B B B B B B B B B B B B B B B B B B B B B B B Si Si Si Si Si Si Si Si B B B B B B B B B B B B B B B B B B B B B B B B Si Si Si Si Si Si Si Si B B B B B B B B B B B B B B B B B B B B B B B B Si Si Si Si Si Si Si Si B B B B B B B B B B B B B B B B B B B B B B B B Si Si Si Si Si Si Si Si B B B B B B B B B B B B B B B B B B B B B B B B Si Si Si Si Si Si Si Si B B B B B B B B B B B B B B B B B B B B B B B B Si Si Si Si Si Si Si Si B B B B B B B B B B B B B B B B B B B B B B B B Si Si Si Si Si Si Si Si B B B B B B B B B B B B B B B B B B B B B B B B Si Si Si Si Y P Y P Y P Y P Y P Y P Y P Y P Y P Y P Y P Y P Y P Y P Y P Y P Y P Y P Y P Y P Y P Y P Y P Y P Y P Y P Y P Y P Y P Y P", "substrate_atoms": 256, "positions_from_the_learned_potential_A": [[-2.47, 2.21, 6.98], [-0.18, 2.19, 6.57], [-3.12, 4.14, 7.93], [-6.2, 0.41, 7.97], [-0.04, 3.22, 8.46], [-3.07, 7.54, 8.59], [-0.05, 4.95, 8.63], [-3.06, 0.93, 8.46], [-4.8, 4.17, 8.94], [-4.5, 0.03, 8.93], [-1.46, 4.17, 9.04], [-1.66, 8.35, 9.04], [-5.23, 2.71, 9.88], [-4.08, 6.89, 9.84], [-5.26, 5.65, 9.85], [-4.06, 1.47, 9.88], [-0.96, 5.65, 9.91], [-2.13, 1.46, 9.94], [-0.97, 2.71, 9.96], [-2.14, 6.88, 9.9], [-4.77, 4.19, 10.75], [-4.54, 8.35, 10.75], [-1.39, 4.18, 10.84], [-1.72, 8.33, 10.84], [-6.17, 5.11, 11.3], [-3.13, 0.9, 11.3], [-6.17, 3.27, 11.3], [-3.14, 7.42, 11.29], [-3.08, 4.18, 11.83], [-0.02, 8.35, 11.83], [-5.81, 6.11, 13.02], [-3.49, 6.42, 13.02], [-5.81, 2.24, 13.02], [-3.49, 1.94, 13.02], [-0.02, 0.0, 14.21], [-3.08, 4.18, 14.21], [-3.12, 7.43, 14.74], [-6.18, 3.25, 14.74], [-3.12, 0.93, 14.74], [-6.18, 5.1, 14.74], [-1.71, 0.0, 15.22], [-1.39, 4.18, 15.22], [-4.52, 0.0, 15.28], [-4.78, 4.18, 15.28], [-2.14, 6.89, 16.13], [-0.96, 2.71, 16.13], [-2.14, 1.46, 16.13], [-0.96, 5.64, 16.13], [-4.06, 1.46, 16.17], [-5.24, 5.64, 16.17], [-4.06, 6.89, 16.17], [-5.24, 2.71, 16.17], [-1.68, 0.0, 17.02], [-1.42, 4.18, 17.02], [-4.49, 0.0, 17.09], [-4.81, 4.18, 17.09], [-3.08, 0.93, 17.57], [-0.02, 5.1, 17.57], [-3.08, 7.43, 17.57], [-0.02, 3.25, 17.57], [-6.18, 0.0, 18.09], [-3.12, 4.18, 18.09], [-2.71, 1.94, 19.29], [-0.39, 2.24, 19.29], [-2.71, 6.42, 19.29], [-0.39, 6.11, 19.29], [-3.12, 4.18, 20.48], [-6.18, 0.0, 20.48], [-0.02, 3.25, 21.01], [-3.08, 7.43, 21.01], [-0.02, 5.1, 21.01], [-3.08, 0.93, 21.01], [-4.81, 4.18, 21.49], [-4.49, 0.0, 21.49], [-1.42, 4.18, 21.56], [-1.68, 0.0, 21.56], [-5.24, 2.71, 22.4], [-4.06, 6.89, 22.4], [-5.24, 5.64, 22.4], [-4.06, 1.46, 22.4], [-0.96, 5.64, 22.44], [-2.14, 1.46, 22.44], [-0.96, 2.71, 22.44], [-2.14, 6.89, 22.44], [-4.78, 4.18, 23.29], [-4.52, 0.0, 23.29], [-1.39, 4.18, 23.36], [-1.71, 0.0, 23.36], [-6.18, 5.1, 23.84], [-3.12, 0.93, 23.84], [-6.18, 3.25, 23.84], [-3.12, 7.43, 23.84], [-3.08, 4.18, 24.36], [-0.02, 0.0, 24.36], [-5.81, 6.11, 25.56], [-3.49, 6.42, 25.56], [-5.81, 2.24, 25.56], [-3.49, 1.94, 25.56], [-0.02, 8.32, 26.75], [-3.07, 4.2, 26.76], [-3.13, 7.38, 27.33], [-6.18, 3.32, 27.21], [-3.13, 0.86, 27.2], [-6.15, 5.14, 27.32], [-1.73, 8.32, 27.73], [-1.37, 4.19, 27.77], [-4.53, 8.32, 27.81], [-4.76, 4.19, 27.82], [-2.14, 6.94, 28.79], [-0.92, 2.68, 28.54], [-2.15, 1.5, 28.51], [-0.99, 5.59, 28.8], [-4.07, 1.49, 28.56], [-5.19, 5.59, 28.82], [-4.08, 6.94, 28.83], [-5.27, 2.69, 28.58], [-1.68, 0.17, 29.5], [-1.4, 3.99, 29.58], [-4.52, 0.16, 29.61], [-4.79, 4.01, 29.64], [-3.09, 1.16, 30.01], [-0.0, 4.9, 30.23], [-3.09, 7.69, 30.21], [-12.38, 3.01, 30.03], [-6.24, 0.76, 30.44], [-3.08, 3.3, 30.43], [-2.62, 6.2, 31.5], [-0.33, 6.6, 31.42], [-8.67, 2.21, 6.98], [-6.38, 2.19, 6.57], [-9.32, 4.14, 7.93], [-0.0, 0.41, 7.97], [-6.24, 3.22, 8.46], [-9.27, 7.54, 8.59], [-6.25, 4.95, 8.63], [-9.26, 0.93, 8.46], [-11.0, 4.17, 8.94], [-10.7, 0.03, 8.93], [-7.66, 4.17, 9.04], [-7.85, 8.35, 9.04], [-11.43, 2.71, 9.88], [-10.28, 6.89, 9.84], [-11.46, 5.65, 9.85], [-10.26, 1.47, 9.88], [-7.16, 5.65, 9.91], [-8.33, 1.46, 9.94], [-7.17, 2.71, 9.96], [-8.34, 6.88, 9.9], [-10.97, 4.19, 10.75], [-10.74, 8.35, 10.75], [-7.59, 4.18, 10.84], [-7.92, 8.33, 10.84], [-12.37, 5.11, 11.3], [-9.33, 0.9, 11.3], [-12.37, 3.27, 11.3], [-9.34, 7.42, 11.29], [-9.28, 4.18, 11.83], [-6.22, 8.35, 11.83], [-12.01, 6.11, 13.02], [-9.69, 6.42, 13.02], [-12.01, 2.24, 13.02], [-9.69, 1.94, 13.02], [-6.22, 0.0, 14.21], [-9.28, 4.18, 14.21], [-9.32, 7.43, 14.74], [-12.38, 3.25, 14.74], [-9.32, 0.93, 14.74], [-12.38, 5.1, 14.74], [-7.91, 0.0, 15.22], [-7.59, 4.18, 15.22], [-10.72, 0.0, 15.28], [-10.98, 4.18, 15.28], [-8.34, 6.89, 16.13], [-7.16, 2.71, 16.13], [-8.34, 1.46, 16.13], [-7.16, 5.64, 16.13], [-10.26, 1.46, 16.17], [-11.44, 5.64, 16.17], [-10.26, 6.89, 16.17], [-11.44, 2.71, 16.17], [-7.88, 0.0, 17.02], [-7.62, 4.18, 17.02], [-10.69, 0.0, 17.09], [-11.01, 4.18, 17.09], [-9.28, 0.93, 17.57], [-6.22, 5.1, 17.57], [-9.28, 7.43, 17.57], [-6.22, 3.25, 17.57], [-12.38, 0.0, 18.09], [-9.32, 4.18, 18.09], [-8.91, 1.94, 19.29], [-6.59, 2.24, 19.29], [-8.91, 6.42, 19.29], [-6.59, 6.11, 19.29], [-9.32, 4.18, 20.48], [-12.38, 0.0, 20.48], [-6.22, 3.25, 21.01], [-9.28, 7.43, 21.01], [-6.22, 5.1, 21.01], [-9.28, 0.93, 21.01], [-11.01, 4.18, 21.49], [-10.69, 0.0, 21.49], [-7.62, 4.18, 21.56], [-7.88, 0.0, 21.56], [-11.44, 2.71, 22.4], [-10.26, 6.89, 22.4], [-11.44, 5.64, 22.4], [-10.26, 1.46, 22.4], [-7.16, 5.64, 22.44], [-8.34, 1.46, 22.44], [-7.16, 2.71, 22.44], [-8.34, 6.89, 22.44], [-10.98, 4.18, 23.29], [-10.72, 0.0, 23.29], [-7.59, 4.18, 23.36], [-7.91, 0.0, 23.36], [-12.38, 5.1, 23.84], [-9.32, 0.93, 23.84], [-12.38, 3.25, 23.84], [-9.32, 7.43, 23.84], [-9.28, 4.18, 24.36], [-6.22, 0.0, 24.36], [-12.01, 6.11, 25.56], [-9.69, 6.42, 25.56], [-12.01, 2.24, 25.56], [-9.69, 1.94, 25.56], [-6.23, 8.33, 26.75], [-9.27, 4.21, 26.76], [-9.33, 7.39, 27.3], [-12.35, 3.32, 27.23], [-9.33, 0.87, 27.23], [-12.37, 5.14, 27.34], [-7.93, 8.34, 27.73], [-7.57, 4.21, 27.75], [-10.72, 8.33, 27.81], [-10.96, 4.21, 27.83], [-8.31, 6.91, 28.72], [-7.18, 2.7, 28.54], [-8.38, 1.49, 28.58], [-7.14, 5.6, 28.76], [-10.23, 1.47, 28.63], [-11.43, 5.6, 28.82], [-10.28, 6.9, 28.77], [-11.4, 2.69, 28.61], [-7.88, 0.11, 29.51], [-7.6, 4.06, 29.55], [-10.7, 0.08, 29.59], [-10.98, 4.06, 29.64], [-9.29, 0.99, 30.09], [-6.19, 4.95, 30.18], [-9.27, 7.53, 30.1], [-6.23, 3.01, 30.01], [-12.4, 0.69, 30.42], [-9.26, 4.02, 30.65], [-8.87, 6.23, 31.57], [-6.47, 6.54, 31.46], [-11.61, 4.44, 44.51], [-9.54, 6.53, 44.63], [-9.54, 6.53, 41.82], [-11.61, 4.44, 41.78], [-11.61, 4.44, 38.99], [-9.54, 6.53, 38.99], [-9.54, 6.5, 36.21], [-11.58, 4.42, 36.06], [-11.65, 4.42, 33.13], [-9.71, 6.69, 33.54], [-7.48, 4.44, 44.51], [-5.41, 6.53, 44.63], [-5.41, 6.53, 41.82], [-7.48, 4.44, 41.78], [-7.48, 4.44, 38.99], [-5.41, 6.53, 38.99], [-5.4, 6.54, 36.19], [-7.51, 4.39, 36.11], [-7.31, 4.28, 33.29], [-5.4, 6.45, 33.44], [-3.34, 4.44, 44.51], [-1.27, 6.53, 44.63], [-1.27, 6.53, 41.82], [-3.35, 4.44, 41.78], [-3.34, 4.44, 38.99], [-1.28, 6.53, 38.99], [-1.29, 6.55, 36.22], [-3.35, 4.47, 36.23], [-3.38, 4.3, 33.52], [-1.38, 6.58, 33.45], [-11.61, 0.27, 44.51], [-9.54, 2.35, 44.63], [-9.54, 2.35, 41.82], [-11.61, 0.26, 41.78], [-11.61, 0.26, 38.99], [-9.54, 2.35, 38.99], [-9.55, 2.36, 36.29], [-11.59, 0.3, 36.14], [-11.73, 0.38, 33.33], [-9.32, 2.09, 31.96], [-7.48, 0.27, 44.51], [-5.41, 2.35, 44.63], [-5.41, 2.35, 41.82], [-7.48, 0.26, 41.78], [-7.48, 0.26, 38.99], [-5.41, 2.35, 38.99], [-5.38, 2.3, 36.2], [-7.51, 0.29, 36.16], [-7.36, 0.25, 33.38], [-5.39, 2.34, 33.44], [-3.34, 0.27, 44.51], [-1.27, 2.35, 44.63], [-1.27, 2.35, 41.82], [-3.35, 0.26, 41.78], [-3.34, 0.26, 38.99], [-1.28, 2.35, 38.99], [-1.28, 2.34, 36.17], [-3.34, 0.24, 36.1], [-3.34, 0.55, 32.9], [-1.28, 2.44, 33.4]], "relaxed_positions_A": [[-2.47, 2.21, 6.98], [-0.18, 2.19, 6.57], [-3.12, 4.14, 7.93], [-6.2, 0.41, 7.97], [-0.04, 3.22, 8.46], [-3.07, 7.54, 8.59], [-0.05, 4.95, 8.63], [-3.06, 0.93, 8.46], [-4.8, 4.17, 8.94], [-4.5, 0.03, 8.93], [-1.46, 4.17, 9.04], [-1.66, 8.35, 9.04], [-5.23, 2.71, 9.88], [-4.08, 6.89, 9.84], [-5.26, 5.65, 9.85], [-4.06, 1.47, 9.88], [-0.96, 5.65, 9.91], [-2.13, 1.46, 9.94], [-0.97, 2.71, 9.96], [-2.14, 6.88, 9.9], [-4.77, 4.19, 10.75], [-4.54, 8.35, 10.75], [-1.39, 4.18, 10.84], [-1.72, 8.33, 10.84], [-6.17, 5.11, 11.3], [-3.13, 0.9, 11.3], [-6.17, 3.27, 11.3], [-3.14, 7.42, 11.29], [-3.08, 4.18, 11.83], [-0.02, 8.35, 11.83], [-5.81, 6.11, 13.02], [-3.49, 6.42, 13.02], [-5.81, 2.24, 13.02], [-3.49, 1.94, 13.02], [-0.02, 0.0, 14.21], [-3.08, 4.18, 14.21], [-3.12, 7.43, 14.74], [-6.18, 3.25, 14.74], [-3.12, 0.93, 14.74], [-6.18, 5.1, 14.74], [-1.71, 0.0, 15.22], [-1.39, 4.18, 15.22], [-4.52, 0.0, 15.28], [-4.78, 4.18, 15.28], [-2.14, 6.89, 16.13], [-0.96, 2.71, 16.13], [-2.14, 1.46, 16.13], [-0.96, 5.64, 16.13], [-4.06, 1.46, 16.17], [-5.24, 5.64, 16.17], [-4.06, 6.89, 16.17], [-5.24, 2.71, 16.17], [-1.68, 0.0, 17.02], [-1.42, 4.18, 17.02], [-4.49, 0.0, 17.09], [-4.81, 4.18, 17.09], [-3.08, 0.93, 17.57], [-0.02, 5.1, 17.57], [-3.08, 7.43, 17.57], [-0.02, 3.25, 17.57], [-6.18, 0.0, 18.09], [-3.12, 4.18, 18.09], [-2.71, 1.94, 19.29], [-0.39, 2.24, 19.29], [-2.71, 6.42, 19.29], [-0.39, 6.11, 19.29], [-3.12, 4.18, 20.48], [-6.18, 0.0, 20.48], [-0.02, 3.25, 21.01], [-3.08, 7.43, 21.01], [-0.02, 5.1, 21.01], [-3.08, 0.93, 21.01], [-4.81, 4.18, 21.49], [-4.49, 0.0, 21.49], [-1.42, 4.18, 21.56], [-1.68, 0.0, 21.56], [-5.24, 2.71, 22.4], [-4.06, 6.89, 22.4], [-5.24, 5.64, 22.4], [-4.06, 1.46, 22.4], [-0.96, 5.64, 22.44], [-2.14, 1.46, 22.44], [-0.96, 2.71, 22.44], [-2.14, 6.89, 22.44], [-4.78, 4.18, 23.29], [-4.52, 0.0, 23.29], [-1.39, 4.18, 23.36], [-1.71, 0.0, 23.36], [-6.18, 5.1, 23.84], [-3.12, 0.93, 23.84], [-6.18, 3.25, 23.84], [-3.12, 7.43, 23.84], [-3.08, 4.18, 24.36], [-0.02, 0.0, 24.36], [-5.81, 6.11, 25.56], [-3.49, 6.42, 25.56], [-5.81, 2.24, 25.56], [-3.49, 1.94, 25.56], [-0.01, 8.31, 26.76], [-3.06, 4.21, 26.76], [-3.11, 7.37, 27.34], [-6.19, 3.31, 27.22], [-3.11, 0.87, 27.2], [-6.16, 5.14, 27.34], [-1.71, 8.32, 27.74], [-1.37, 4.19, 27.77], [-4.51, 8.32, 27.81], [-4.76, 4.19, 27.82], [-2.13, 6.93, 28.79], [-0.92, 2.68, 28.55], [-2.13, 1.48, 28.51], [-0.98, 5.6, 28.81], [-4.06, 1.48, 28.56], [-5.17, 5.6, 28.83], [-4.05, 6.93, 28.84], [-5.25, 2.69, 28.58], [-1.67, 0.15, 29.52], [-1.41, 4.0, 29.6], [-4.5, 0.15, 29.61], [-4.78, 4.01, 29.66], [-3.07, 1.16, 30.0], [-0.01, 4.94, 30.21], [-3.08, 7.67, 30.21], [-12.38, 3.05, 30.01], [-6.22, 0.64, 30.52], [-3.07, 3.3, 30.49], [-2.68, 6.19, 31.57], [-0.37, 6.6, 31.47], [-8.67, 2.21, 6.98], [-6.38, 2.19, 6.57], [-9.32, 4.14, 7.93], [-0.0, 0.41, 7.97], [-6.24, 3.22, 8.46], [-9.27, 7.54, 8.59], [-6.25, 4.95, 8.63], [-9.26, 0.93, 8.46], [-11.0, 4.17, 8.94], [-10.7, 0.03, 8.93], [-7.66, 4.17, 9.04], [-7.85, 8.35, 9.04], [-11.43, 2.71, 9.88], [-10.28, 6.89, 9.84], [-11.46, 5.65, 9.85], [-10.26, 1.47, 9.88], [-7.16, 5.65, 9.91], [-8.33, 1.46, 9.94], [-7.17, 2.71, 9.96], [-8.34, 6.88, 9.9], [-10.97, 4.19, 10.75], [-10.74, 8.35, 10.75], [-7.59, 4.18, 10.84], [-7.92, 8.33, 10.84], [-12.37, 5.11, 11.3], [-9.33, 0.9, 11.3], [-12.37, 3.27, 11.3], [-9.34, 7.42, 11.29], [-9.28, 4.18, 11.83], [-6.22, 8.35, 11.83], [-12.01, 6.11, 13.02], [-9.69, 6.42, 13.02], [-12.01, 2.24, 13.02], [-9.69, 1.94, 13.02], [-6.22, 0.0, 14.21], [-9.28, 4.18, 14.21], [-9.32, 7.43, 14.74], [-12.38, 3.25, 14.74], [-9.32, 0.93, 14.74], [-12.38, 5.1, 14.74], [-7.91, 0.0, 15.22], [-7.59, 4.18, 15.22], [-10.72, 0.0, 15.28], [-10.98, 4.18, 15.28], [-8.34, 6.89, 16.13], [-7.16, 2.71, 16.13], [-8.34, 1.46, 16.13], [-7.16, 5.64, 16.13], [-10.26, 1.46, 16.17], [-11.44, 5.64, 16.17], [-10.26, 6.89, 16.17], [-11.44, 2.71, 16.17], [-7.88, 0.0, 17.02], [-7.62, 4.18, 17.02], [-10.69, 0.0, 17.09], [-11.01, 4.18, 17.09], [-9.28, 0.93, 17.57], [-6.22, 5.1, 17.57], [-9.28, 7.43, 17.57], [-6.22, 3.25, 17.57], [-12.38, 0.0, 18.09], [-9.32, 4.18, 18.09], [-8.91, 1.94, 19.29], [-6.59, 2.24, 19.29], [-8.91, 6.42, 19.29], [-6.59, 6.11, 19.29], [-9.32, 4.18, 20.48], [-12.38, 0.0, 20.48], [-6.22, 3.25, 21.01], [-9.28, 7.43, 21.01], [-6.22, 5.1, 21.01], [-9.28, 0.93, 21.01], [-11.01, 4.18, 21.49], [-10.69, 0.0, 21.49], [-7.62, 4.18, 21.56], [-7.88, 0.0, 21.56], [-11.44, 2.71, 22.4], [-10.26, 6.89, 22.4], [-11.44, 5.64, 22.4], [-10.26, 1.46, 22.4], [-7.16, 5.64, 22.44], [-8.34, 1.46, 22.44], [-7.16, 2.71, 22.44], [-8.34, 6.89, 22.44], [-10.98, 4.18, 23.29], [-10.72, 0.0, 23.29], [-7.59, 4.18, 23.36], [-7.91, 0.0, 23.36], [-12.38, 5.1, 23.84], [-9.32, 0.93, 23.84], [-12.38, 3.25, 23.84], [-9.32, 7.43, 23.84], [-9.28, 4.18, 24.36], [-6.22, 0.0, 24.36], [-12.01, 6.11, 25.56], [-9.69, 6.42, 25.56], [-12.01, 2.24, 25.56], [-9.69, 1.94, 25.56], [-6.22, 8.31, 26.76], [-9.26, 4.23, 26.76], [-9.31, 7.38, 27.31], [-12.34, 3.31, 27.24], [-9.31, 0.89, 27.24], [-12.37, 5.15, 27.35], [-7.91, 8.34, 27.75], [-7.57, 4.21, 27.77], [-10.7, 8.33, 27.82], [-10.95, 4.21, 27.84], [-8.3, 6.91, 28.74], [-7.18, 2.7, 28.58], [-8.37, 1.49, 28.6], [-7.13, 5.61, 28.77], [-10.22, 1.47, 28.65], [-11.43, 5.61, 28.82], [-10.26, 6.9, 28.78], [-11.38, 2.7, 28.63], [-7.86, 0.1, 29.53], [-7.58, 4.08, 29.6], [-10.7, 0.07, 29.61], [-10.98, 4.09, 29.66], [-9.28, 0.97, 30.11], [-6.17, 4.99, 30.19], [-9.26, 7.52, 30.13], [-6.21, 3.04, 30.01], [-12.4, 0.59, 30.5], [-9.25, 4.02, 30.71], [-8.88, 6.25, 31.63], [-6.41, 6.57, 31.53], [-11.65, 4.44, 44.58], [-9.59, 6.53, 44.7], [-9.58, 6.53, 41.89], [-11.66, 4.44, 41.86], [-11.65, 4.44, 39.06], [-9.59, 6.53, 39.06], [-9.59, 6.52, 36.29], [-11.63, 4.41, 36.14], [-11.72, 4.47, 33.33], [-9.75, 6.67, 33.59], [-7.52, 4.44, 44.58], [-5.45, 6.53, 44.7], [-5.45, 6.53, 41.89], [-7.52, 4.44, 41.86], [-7.52, 4.44, 39.06], [-5.45, 6.53, 39.06], [-5.45, 6.53, 36.29], [-7.56, 4.39, 36.18], [-7.36, 4.36, 33.42], [-5.42, 6.45, 33.54], [-3.39, 4.44, 44.58], [-1.32, 6.53, 44.7], [-1.32, 6.53, 41.89], [-3.39, 4.44, 41.86], [-3.39, 4.44, 39.06], [-1.32, 6.53, 39.06], [-1.33, 6.53, 36.31], [-3.38, 4.45, 36.31], [-3.43, 4.31, 33.6], [-1.4, 6.56, 33.53], [-11.65, 0.27, 44.58], [-9.59, 2.35, 44.7], [-9.58, 2.35, 41.89], [-11.66, 0.26, 41.86], [-11.65, 0.26, 39.06], [-9.59, 2.35, 39.06], [-9.59, 2.35, 36.39], [-11.63, 0.3, 36.2], [-11.76, 0.36, 33.42], [-9.34, 2.07, 31.99], [-7.52, 0.27, 44.58], [-5.45, 2.35, 44.7], [-5.45, 2.35, 41.89], [-7.52, 0.26, 41.86], [-7.52, 0.26, 39.06], [-5.45, 2.35, 39.06], [-5.45, 2.32, 36.29], [-7.55, 0.29, 36.21], [-7.42, 0.25, 33.44], [-5.45, 2.35, 33.49], [-3.39, 0.27, 44.58], [-1.32, 2.35, 44.7], [-1.32, 2.35, 41.89], [-3.39, 0.26, 41.86], [-3.39, 0.26, 39.06], [-1.32, 2.35, 39.06], [-1.32, 2.36, 36.26], [-3.38, 0.25, 36.18], [-3.41, 0.45, 33.35], [-1.33, 2.42, 33.44]], "largest_force_eV_per_A": 0.058}, "notes_on_the_results": {"warnings": ["Alone, the slab of SiB₃ has states deep in its gap, as a face that isn't fully reconstructed does. Its bare levels, the dipole and the work may therefore be far from a real surface's, and so may the line-up where the crystals hardly bond.", "YP has few states at its Fermi level, which its faces, strain or doping can therefore move, and it's calculated without spin–orbit coupling. On this k-mesh its slab shows a gap of 0.18 eV, within which that level is unsure, and the standard errors allow half of it.", "The joined cell has rearranged, moving an atom of P in YP by 1.5 Å, and another search could end elsewhere."]}, "run_times": ["structure search with the learned potential PET-MAD and D3 (316 atoms): 928 s on 16 vCPUs (AMD EPYC).", "r²SCAN+rVV10 potentials and edges of a bulk crystal in our DFT code (32 atoms): 14 s on 16 vCPUs (AMD EPYC).", "HSE06 band edges of a bulk crystal in our DFT code (32 atoms): 16 s on 16 vCPUs (Intel Xeon).", "r²SCAN+rVV10 relaxation of a slab in our DFT code, 4 runs (60 to 316 atoms): 53 to 1,252 s each on 16 vCPUs (Intel Xeon).", "r²SCAN+rVV10 single point of a slab in our DFT code (316 atoms): 356 s on 60 vCPUs (AMD EPYC).", "r²SCAN+rVV10 single point of a slab in our DFT code, 2 runs (60 to 256 atoms): 90 to 408 s each on 16 vCPUs (Intel Xeon)."]}